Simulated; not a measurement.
{"formula": "RbLi2TaSe4", "space_group": "Ama2", "property": "band gap", "method": {"name": "HSE06, without phonons or spin–orbit coupling, but for the values that name the coupling", "program": "dft", "known_error": "In our tests on 150 semiconductors to which it gave 1 to 4 eV, HSE06 missed the measured gap by 0.3 eV on average, and was up to about 1 eV too narrow in ionic ones."}, "notes": ["The change that spin–orbit coupling makes to the gap is from HSE06 made self-consistent with it.", "Coordinates of k are in the reciprocal axes of the conventional cell."], "structure": {"cell": {"a": 7.812, "b": 19.705, "c": 6.093}, "sites": [["Rb", "4b", 0.25, 0.1827, 0], ["Li", "4a", 0, 0, 0.3081], ["Li", "4b", 0.25, 0.392, 0.2482], ["Ta", "4b", 0.25, 0.3811, 0.7485], ["Se", "4b", 0.25, 0.2878, 0.502], ["Se", "4b", 0.25, 0.4849, 0.5388], ["Se", "8c", 0.0012, 0.3809, 0.9788]], "relaxed_in": "r²SCAN+rVV10", "starting_structure": "a guess, made by putting other elements into another crystal's structure, and relaxing or resizing it with learned potentials"}, "values": {"band_gap_eV": 2.96, "gap_type": "indirect", "valence_top_at": "zone-boundary point k = (0, 1, 0)", "conduction_bottom_at": "Γ", "least_direct_gap_eV": 3.01, "least_direct_gap_at": "zone-boundary point k = (0, 1, 0)", "band_gap_with_spin_orbit_eV": 2.94, "least_direct_gap_with_spin_orbit_eV": 2.98}, "ground_state": {"method": "r²SCAN+rVV10", "program": "dft", "energy_above_hull_meV_per_atom": 21, "band_gap_eV": 2.42, "band_gap_with_spin_orbit_eV": 2.4, "magnetic_order": "none"}, "run_times": {"this_property": ["HSE06 single point with band energies (16 atoms, 36 k-points, bands at 5 k-points): 76 s on 32 vCPUs (Intel Xeon).", "HSE06 single point with band energies (16 atoms, 15 k-points, bands at 1 k-point): 31 s on 16 vCPUs (Intel Xeon).", "HSE06+SOC single point with band energies (16 atoms, 15 k-points, bands at 1 k-point): 2.4 min on 32 vCPUs (Intel Xeon).", "Together these used 2.1 vCPU-hours."]}}